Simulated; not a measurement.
{"material": "F-43m AlP(100) on Pnma Sr₂Si(001)", "family": "junctions of semiconductors and insulators", "design": {"substrate": "Sr2Si", "film": "AlP", "fit": 1}, "method": "One abrupt interface between two stoichiometric slabs in vacuum, at 0 K, with the film strained to the substrate. Indices are on the axes of each space group's standard setting. Each crystal was relaxed beforehand in r²SCAN+rVV10 in VASP. The learned potential PET-MAD ranked its faces and endings, and with D3 chose the arrangement, and but for magnetic metals and some other magnets set the film's thinning and inner displacements and each slab's far face, which DFT holds as they are. r²SCAN+rVV10 in our DFT code (PAW, 480 eV, dipole correction) relaxed up to 6 Å on each side of the interface, and the same atoms of each slab alone, for up to three pairs of endings. The values are those of the pair with the highest work of separation less the cost of its two cuts, which is the potential's less what the bare slabs gain in DFT. Band edges are those of the unstrained bulk crystals in HSE06, plus any spin–orbit shift from r²SCAN in VASP, lined up by the atoms' potentials in each slab's middle, and followed to the interface along any field there.", "check_against_measurements": {"summary": "The valence offsets were compared with published measurements on 103 pairs, whatever face was measured, and the conduction offsets on 40, many of them derived from measured gaps. They were 0.91 and 0.93 eV off (root mean square). Half of the valence offsets were within 0.38 eV, but 19 missed by over 1 eV, and the worst by 3.9 eV. Sorted afterwards, those with a face that is said to be made neutral by a partly filled plane, or with a warning of a field, did no better than predicting no change, and those with a gap of over 6 eV were about 1.2 eV off. The work and the dipole are unchecked. About a fifth of the library was added after this comparison: most of its magnets, ordered alloys and semimetals, every crystal of over 24 atoms, and those with Pr, Nd or a noble gas.", "properties": {"valence offset": {"bar": "missed, with a mean error in a change of 0.92 eV, against a bar of 0.35 and 1.76 for predicting no change", "least_change_taken_as_resolved": "0.95 eV"}, "conduction offset": {"bar": "missed, with a mean error in a change of 0.70 eV, against a bar of 0.35 and 1.42 for predicting no change", "least_change_taken_as_resolved": "0.95 eV"}}}, "known_limit": "Our DFT code often warns that a k-mesh, which is shifted off Γ, lacks the crystal's symmetry. For 107 bulk crystals with that warning, the HSE06 gaps were within 0.1 eV of VASP's. Its effect on the slabs is untested.", "warnings": ["Nothing tests how far the two crystals would react in time, or whether this interface could be grown. Other faces, endings or oxygen contents can give very different values."], "caution": "Some of these results are doubtful; see the notes after them.", "substrate": {"formula": "Sr2Si", "space_group": "Pnma", "lattice_lengths_A": [8.091, 5.12, 9.56], "face": "(001)", "cells_in_the_ending": 1, "outer_planes_before_relaxing": "Sr, SrSi at 0.8 Å, SrSi at 2.5 Å", "on_the_relaxed_bare_face": "each element's outermost atom lies at a depth of 0.0 Å for Sr and 0.8 Å for Si", "hse06_gap_eV": 0.79, "r2scan_rvv10_gap_without_spin_orbit_coupling_eV": 0.59, "spin_orbit_coupling_included": true, "bare_ionisation_energy_eV": 2.73, "bare_electron_affinity_eV": 1.93}, "film": {"formula": "AlP", "space_group": "F-43m", "lattice_lengths_A": [5.464, 5.464, 5.464], "face": "(100)", "cells_in_the_ending": 2, "outer_planes_before_relaxing": "P, Al₂ at 1.4 Å, P₂ at 2.7 Å", "on_the_relaxed_bare_face": "each element's outermost atom lies at a depth of 0.0 Å for P and 1.6 Å for Al", "note": "The lattice lengths are the unstrained crystal's, and the bare levels the strained film's.", "hse06_gap_eV": 2.27, "r2scan_rvv10_gap_without_spin_orbit_coupling_eV": 1.86, "spin_orbit_coupling_included": false, "bare_ionisation_energy_eV": 7.38, "bare_electron_affinity_eV": 5.11}, "fit": "8 cells of AlP(100) on 3 of Sr₂Si(001), with [011] along [100], in 124.3 Å² and 202 atoms; the film is strained by +4.7% and −0.6% in the plane and −2.0% along its normal", "values": {"valence_offset_eV": -1.33, "conduction_offset_eV": 0.15, "work_of_separation_J_per_m2": 1.47, "shortest_distance_across_A": 2.26, "interface_dipole_eV": 3.32, "alignment": "between types I and II, as the two conduction edges are nearly level"}, "standard_errors": {}, "definitions": {"valence_offset_eV": "The film's valence edge less the substrate's.", "conduction_offset_eV": "The film's conduction edge less the substrate's.", "work_of_separation_J_per_m2": "The energy to part the interface into two relaxed slabs, with the film still strained.", "shortest_distance_across_A": "The shortest distance between an atom of the substrate and one of the film.", "interface_dipole_eV": "How far joining raises the film's levels against the substrate's, from where a common vacuum level puts them."}, "search": ["the learned potential PET-MAD, with D3's dispersion, relaxed 32 placings of 2 pairs of endings, and has a work of separation of 1.42 J/m² for this one", "Sr₂Si ends, before relaxing and in one cell of its face, in Sr, SrSi at 0.8 Å, SrSi at 2.5 Å", "AlP(100) is made neutral by a partly filled outer plane, and ends, before relaxing and in 2 cells of its face, in P, Al₂ at 1.4 Å, P₂ at 2.7 Å"], "other_endings": [], "bonding": "shortest distance across 2.26 Å (P–Si, the film's atom first); contacts within 1.17 times their covalent radii and 0.7 Å of both atoms' shortest: P–Si 1.6 per nm² at 2.26–2.27 Å, Al–Si 1.6 per nm² at 2.51–2.66 Å, P–Sr 6.4 per nm² at 2.75–3.50 Å, Al–Sr 5.6 per nm² at 3.10–3.50 Å", "structure": {"cell_A": [[0.0, 8.091, 0.0], [-15.361, 0.0, 0.0], [0.0, 0.0, 56.0]], "symbols": "Sr Si Sr Sr Si Sr Sr Si Sr Sr Si Sr Sr Si Sr Sr Si Sr Sr Si Sr Sr Si Sr Sr Si Sr Sr Si Sr Sr Si Sr Sr Si Sr Sr Si Sr Sr Si Sr Sr Si Sr Sr Si Sr Sr Si Sr Sr Si Sr Sr Si Sr Sr Si Sr Sr Si Sr Sr Si Sr Sr Si Sr Sr Si Sr Sr Si Sr Sr Si Sr Sr Si Sr Sr Si Sr Sr Si Sr Sr Si Sr P Al Al P P Al Al P P Al Al P P Al Al P P Al Al P P Al Al P P Al Al P P Al Al P P Al Al P P Al Al P P Al Al P P Al Al P P Al Al P P Al Al P P Al Al P P Al Al P P Al Al P P Al Al P P Al Al P P Al Al P P Al Al P P Al Al P P Al Al P P Al Al P P Al Al P P Al Al P P Al Al P P Al Al P", "substrate_atoms": 90, "positions_from_the_learned_potential_A": [[-6.4, 3.73, 6.84], [-8.96, 2.08, 7.62], [-8.97, 7.06, 7.48], [-6.4, 1.16, 9.21], [-6.41, 6.07, 9.27], [-8.96, 4.01, 10.06], [-8.96, 8.0, 11.51], [-6.4, 2.05, 12.22], [-6.4, 5.27, 12.45], [-8.96, 2.82, 13.94], [-8.96, 6.04, 14.18], [-6.4, 0.15, 14.87], [-6.4, 4.2, 16.3], [-8.96, 1.99, 17.0], [-8.96, 6.86, 17.23], [-6.4, 1.23, 18.72], [-6.4, 6.1, 18.96], [-8.96, 3.89, 19.65], [-8.96, 7.94, 21.08], [-6.4, 2.05, 21.78], [-6.4, 5.27, 22.01], [-8.96, 2.82, 23.5], [-8.96, 6.04, 23.74], [-6.38, 0.09, 24.3], [-6.42, 4.16, 25.82], [-9.07, 2.04, 26.57], [-8.92, 6.97, 27.0], [-6.4, 1.06, 28.01], [-6.51, 6.41, 29.5], [-8.93, 3.94, 29.26], [-1.28, 3.73, 6.84], [-3.84, 2.08, 7.62], [-3.85, 7.06, 7.48], [-1.28, 1.16, 9.21], [-1.29, 6.07, 9.27], [-3.84, 4.01, 10.06], [-3.84, 8.0, 11.51], [-1.28, 2.05, 12.22], [-1.28, 5.27, 12.45], [-3.84, 2.82, 13.94], [-3.84, 6.04, 14.18], [-1.28, 0.15, 14.87], [-1.28, 4.2, 16.3], [-3.84, 1.99, 17.0], [-3.84, 6.86, 17.23], [-1.28, 1.23, 18.72], [-1.28, 6.1, 18.96], [-3.84, 3.89, 19.65], [-3.84, 7.94, 21.08], [-1.28, 2.05, 21.78], [-1.28, 5.27, 22.01], [-3.84, 2.82, 23.5], [-3.84, 6.04, 23.74], [-1.28, 0.17, 24.49], [-1.25, 3.98, 25.98], [-3.77, 2.03, 26.58], [-3.78, 6.9, 26.97], [-1.03, 1.12, 28.68], [-1.12, 5.98, 28.5], [-4.02, 3.92, 29.31], [-11.52, 3.73, 6.84], [-14.08, 2.08, 7.62], [-14.09, 7.06, 7.48], [-11.52, 1.16, 9.21], [-11.53, 6.07, 9.27], [-14.08, 4.01, 10.06], [-14.08, 8.0, 11.51], [-11.52, 2.05, 12.22], [-11.52, 5.27, 12.45], [-14.08, 2.82, 13.94], [-14.08, 6.04, 14.18], [-11.52, 0.15, 14.87], [-11.52, 4.2, 16.3], [-14.08, 1.99, 17.0], [-14.08, 6.86, 17.23], [-11.52, 1.23, 18.72], [-11.52, 6.1, 18.96], [-14.08, 3.89, 19.65], [-14.08, 7.94, 21.08], [-11.52, 2.05, 21.78], [-11.52, 5.27, 22.01], [-14.08, 2.82, 23.5], [-14.08, 6.04, 23.74], [-11.52, 0.12, 24.58], [-11.55, 4.03, 25.83], [-14.14, 1.78, 26.34], [-14.21, 6.78, 26.67], [-11.9, 1.19, 28.58], [-11.63, 6.12, 28.02], [-13.67, 5.68, 30.23], [-4.63, 4.53, 49.16], [-7.04, 0.51, 47.46], [-6.06, 4.55, 47.46], [-6.55, 6.57, 46.26], [-6.55, 2.53, 46.26], [-4.63, 6.6, 44.87], [-4.63, 2.5, 44.87], [-4.63, 4.55, 43.59], [-8.47, 4.55, 43.56], [-2.71, 4.55, 42.2], [-6.55, 4.55, 42.2], [-6.55, 6.57, 40.9], [-6.55, 2.52, 40.9], [-8.47, 2.52, 39.53], [-4.63, 2.52, 39.53], [-4.63, 4.55, 38.23], [-8.47, 4.55, 38.23], [-2.71, 4.55, 36.85], [-6.55, 4.55, 36.85], [-6.55, 6.56, 35.54], [-6.55, 2.53, 35.52], [-4.63, 6.59, 34.16], [-4.65, 2.52, 34.12], [-4.65, 4.55, 32.82], [-8.39, 4.53, 32.8], [-6.52, 0.38, 31.22], [-6.51, 4.69, 31.36], [-6.49, 2.59, 30.29], [-12.31, 4.53, 49.16], [-14.72, 0.51, 47.46], [-13.74, 4.55, 47.46], [-14.23, 6.57, 46.26], [-14.23, 2.53, 46.26], [-12.31, 6.6, 44.87], [-12.31, 2.5, 44.87], [-12.31, 4.55, 43.59], [-0.79, 4.55, 43.56], [-10.39, 4.55, 42.2], [-14.23, 4.55, 42.2], [-14.23, 6.57, 40.9], [-14.23, 2.52, 40.9], [-0.79, 2.52, 39.53], [-12.31, 2.52, 39.53], [-12.31, 4.55, 38.23], [-0.79, 4.55, 38.23], [-10.39, 4.55, 36.85], [-14.23, 4.55, 36.85], [-14.24, 6.58, 35.57], [-14.23, 2.53, 35.58], [-12.29, 6.57, 34.24], [-12.32, 2.49, 34.19], [-12.31, 4.56, 32.93], [-0.76, 4.58, 32.93], [-14.18, 1.05, 31.76], [-14.23, 3.49, 32.22], [-14.16, 2.61, 30.05], [-8.47, 0.48, 49.16], [-10.88, 4.55, 47.46], [-9.9, 0.5, 47.46], [-10.39, 2.53, 46.26], [-10.39, 6.57, 46.26], [-8.47, 2.56, 44.87], [-8.47, 6.54, 44.87], [-8.47, 0.5, 43.59], [-12.31, 0.5, 43.56], [-6.55, 0.5, 42.2], [-10.39, 0.5, 42.2], [-10.39, 2.52, 40.9], [-10.39, 6.57, 40.9], [-12.31, 6.57, 39.53], [-8.47, 6.57, 39.53], [-8.47, 0.5, 38.23], [-12.31, 0.5, 38.23], [-6.55, 0.5, 36.85], [-10.39, 0.5, 36.85], [-10.36, 2.52, 35.52], [-10.35, 6.57, 35.56], [-8.45, 2.51, 34.11], [-8.46, 6.58, 34.12], [-8.33, 0.5, 32.79], [-12.28, 0.46, 32.9], [-10.38, 5.38, 31.97], [-10.33, 7.88, 31.88], [-10.38, 6.58, 29.86], [-0.79, 0.48, 49.16], [-3.2, 4.55, 47.46], [-2.22, 0.5, 47.46], [-2.7, 2.53, 46.26], [-2.71, 6.57, 46.26], [-0.79, 2.56, 44.87], [-0.79, 6.54, 44.87], [-0.79, 0.5, 43.59], [-4.63, 0.5, 43.56], [-14.23, 0.5, 42.2], [-2.71, 0.5, 42.2], [-2.71, 2.52, 40.9], [-2.71, 6.57, 40.9], [-4.63, 6.57, 39.53], [-0.79, 6.57, 39.53], [-0.79, 0.5, 38.23], [-4.63, 0.5, 38.23], [-14.23, 0.5, 36.85], [-2.71, 0.5, 36.85], [-2.75, 2.52, 35.54], [-2.72, 6.58, 35.56], [-0.8, 2.54, 34.22], [-0.8, 6.61, 34.19], [-0.76, 0.54, 32.89], [-4.73, 0.49, 32.81], [-2.66, 5.42, 31.97], [-2.71, 7.93, 31.91], [-2.79, 6.64, 29.89]], "relaxed_positions_A": [[-6.4, 3.73, 6.84], [-8.96, 2.08, 7.62], [-8.97, 7.06, 7.48], [-6.4, 1.16, 9.21], [-6.41, 6.07, 9.27], [-8.96, 4.01, 10.06], [-8.96, 8.0, 11.51], [-6.4, 2.05, 12.22], [-6.4, 5.27, 12.45], [-8.96, 2.82, 13.94], [-8.96, 6.04, 14.18], [-6.4, 0.15, 14.87], [-6.4, 4.2, 16.3], [-8.96, 1.99, 17.0], [-8.96, 6.86, 17.23], [-6.4, 1.23, 18.72], [-6.4, 6.1, 18.96], [-8.96, 3.89, 19.65], [-8.96, 7.94, 21.08], [-6.4, 2.05, 21.78], [-6.4, 5.27, 22.01], [-8.96, 2.82, 23.5], [-8.96, 6.04, 23.74], [-6.4, 0.1, 24.29], [-6.43, 4.09, 25.85], [-9.07, 1.99, 26.56], [-8.97, 6.9, 26.96], [-6.43, 1.07, 28.04], [-6.51, 6.44, 29.6], [-9.04, 3.89, 29.33], [-1.28, 3.73, 6.84], [-3.84, 2.08, 7.62], [-3.85, 7.06, 7.48], [-1.28, 1.16, 9.21], [-1.29, 6.07, 9.27], [-3.84, 4.01, 10.06], [-3.84, 8.0, 11.51], [-1.28, 2.05, 12.22], [-1.28, 5.27, 12.45], [-3.84, 2.82, 13.94], [-3.84, 6.04, 14.18], [-1.28, 0.15, 14.87], [-1.28, 4.2, 16.3], [-3.84, 1.99, 17.0], [-3.84, 6.86, 17.23], [-1.28, 1.23, 18.72], [-1.28, 6.1, 18.96], [-3.84, 3.89, 19.65], [-3.84, 7.94, 21.08], [-1.28, 2.05, 21.78], [-1.28, 5.27, 22.01], [-3.84, 2.82, 23.5], [-3.84, 6.04, 23.74], [-1.27, 0.15, 24.48], [-1.3, 3.94, 25.96], [-3.8, 1.99, 26.56], [-3.82, 6.9, 26.92], [-0.92, 1.06, 28.69], [-1.28, 5.89, 28.35], [-3.95, 3.88, 29.36], [-11.52, 3.73, 6.84], [-14.08, 2.08, 7.62], [-14.09, 7.06, 7.48], [-11.52, 1.16, 9.21], [-11.53, 6.07, 9.27], [-14.08, 4.01, 10.06], [-14.08, 8.0, 11.51], [-11.52, 2.05, 12.22], [-11.52, 5.27, 12.45], [-14.08, 2.82, 13.94], [-14.08, 6.04, 14.18], [-11.52, 0.15, 14.87], [-11.52, 4.2, 16.3], [-14.08, 1.99, 17.0], [-14.08, 6.86, 17.23], [-11.52, 1.23, 18.72], [-11.52, 6.1, 18.96], [-14.08, 3.89, 19.65], [-14.08, 7.94, 21.08], [-11.52, 2.05, 21.78], [-11.52, 5.27, 22.01], [-14.08, 2.82, 23.5], [-14.08, 6.04, 23.74], [-11.54, 0.12, 24.55], [-11.56, 3.96, 25.87], [-14.13, 1.71, 26.33], [-14.17, 6.72, 26.69], [-11.96, 1.07, 28.64], [-11.59, 5.96, 28.17], [-13.97, 5.56, 30.23], [-4.59, 4.6, 49.2], [-7.0, 0.57, 47.5], [-6.03, 4.62, 47.51], [-6.51, 6.64, 46.31], [-6.51, 2.6, 46.3], [-4.59, 6.67, 44.91], [-4.59, 2.57, 44.92], [-4.59, 4.62, 43.64], [-8.43, 4.62, 43.61], [-2.67, 4.62, 42.25], [-6.51, 4.62, 42.25], [-6.51, 6.64, 40.95], [-6.51, 2.59, 40.95], [-8.43, 2.59, 39.57], [-4.59, 2.59, 39.57], [-4.59, 4.62, 38.27], [-8.43, 4.62, 38.27], [-2.67, 4.62, 36.89], [-6.51, 4.62, 36.89], [-6.52, 6.63, 35.6], [-6.51, 2.59, 35.57], [-4.6, 6.64, 34.2], [-4.62, 2.55, 34.14], [-4.62, 4.61, 32.87], [-8.39, 4.59, 32.86], [-6.5, 0.43, 31.27], [-6.5, 4.7, 31.4], [-6.5, 2.62, 30.3], [-12.27, 4.6, 49.2], [-14.68, 0.57, 47.5], [-13.71, 4.62, 47.51], [-14.19, 6.64, 46.31], [-14.2, 2.6, 46.3], [-12.27, 6.67, 44.91], [-12.27, 2.57, 44.92], [-12.27, 4.62, 43.64], [-0.75, 4.62, 43.61], [-10.35, 4.62, 42.25], [-14.19, 4.62, 42.25], [-14.19, 6.64, 40.95], [-14.19, 2.59, 40.95], [-0.75, 2.59, 39.57], [-12.27, 2.59, 39.57], [-12.27, 4.62, 38.27], [-0.75, 4.62, 38.27], [-10.35, 4.62, 36.89], [-14.19, 4.62, 36.89], [-14.2, 6.65, 35.61], [-14.2, 2.6, 35.6], [-12.29, 6.68, 34.21], [-12.2, 2.6, 34.3], [-12.38, 4.6, 32.95], [-0.64, 4.6, 32.92], [-14.14, 0.58, 31.32], [-14.19, 3.21, 32.23], [-14.1, 2.61, 30.06], [-8.43, 0.55, 49.2], [-10.84, 4.62, 47.5], [-9.87, 0.57, 47.51], [-10.35, 2.6, 46.31], [-10.36, 6.64, 46.3], [-8.43, 2.62, 44.91], [-8.43, 6.61, 44.92], [-8.43, 0.57, 43.64], [-12.27, 0.57, 43.61], [-6.51, 0.57, 42.25], [-10.35, 0.57, 42.25], [-10.35, 2.59, 40.95], [-10.35, 6.64, 40.95], [-12.27, 6.64, 39.57], [-8.43, 6.64, 39.57], [-8.43, 0.57, 38.27], [-12.27, 0.57, 38.27], [-6.51, 0.57, 36.89], [-10.35, 0.57, 36.89], [-10.27, 2.59, 35.6], [-10.35, 6.64, 35.59], [-8.4, 2.55, 34.14], [-8.43, 6.63, 34.19], [-8.35, 0.52, 32.82], [-12.35, 0.66, 32.95], [-10.41, 5.4, 32.02], [-10.41, 7.97, 31.94], [-10.32, 6.59, 29.94], [-0.75, 0.55, 49.2], [-3.16, 4.62, 47.5], [-2.18, 0.57, 47.51], [-2.67, 2.6, 46.31], [-2.67, 6.64, 46.3], [-0.75, 2.62, 44.91], [-0.75, 6.61, 44.92], [-0.75, 0.57, 43.64], [-4.59, 0.57, 43.61], [-14.19, 0.57, 42.25], [-2.67, 0.57, 42.25], [-2.67, 2.59, 40.95], [-2.67, 6.64, 40.95], [-4.59, 6.64, 39.57], [-0.75, 6.64, 39.57], [-0.75, 0.57, 38.27], [-4.59, 0.57, 38.27], [-14.19, 0.57, 36.89], [-2.67, 0.57, 36.89], [-2.74, 2.59, 35.6], [-2.66, 6.64, 35.58], [-0.82, 2.61, 34.28], [-0.74, 6.69, 34.17], [-0.64, 0.68, 32.9], [-4.67, 0.52, 32.83], [-2.6, 5.42, 32.02], [-2.61, 7.99, 31.93], [-2.74, 6.6, 29.94]], "largest_force_eV_per_A": 0.076}, "notes_on_the_results": {"warnings": ["Alone, the slab of AlP has states deep in its gap, as a face that isn't fully reconstructed does. Its bare levels, the dipole and the work may therefore be far from a real surface's, and so may the line-up where the crystals hardly bond.", "The joined cell has next to no gap in r²SCAN, so the offsets depend on how the states there are filled.", "The joined cell has rearranged, moving an atom of Sr in Sr₂Si by 2.0 Å and an atom of Al in AlP by 1.6 Å, and another search could end elsewhere."]}, "run_times": ["structure search with the learned potential PET-MAD and D3 (202 atoms): 532 s on 16 vCPUs (AMD EPYC).", "r²SCAN+rVV10 potentials and edges of a bulk crystal in our DFT code, 2 runs (2 to 12 atoms): 6 to 12 s each on 16 vCPUs (AMD EPYC).", "HSE06 band edges of a bulk crystal in our DFT code, 2 runs (2 to 12 atoms): 4 to 10 s each on 16 vCPUs (AMD EPYC).", "r²SCAN+rVV10 relaxation of a slab in our DFT code, 3 runs (90 to 202 atoms): 109 to 839 s each on 16 vCPUs (AMD EPYC, Intel Xeon).", "r²SCAN+rVV10 single point of a slab in our DFT code, 3 runs (90 to 202 atoms): 51 to 474 s each on 16 vCPUs (AMD EPYC)."]}